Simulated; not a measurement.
{"formula": "RaTiF6", "space_group": "R-3m", "property": "band gap", "method": {"name": "HSE06, without phonons or spin–orbit coupling, but for the values that name the coupling", "program": "dft", "known_error": "We have no test on such crystals, and in our tests on other compounds of early transition metals HSE06 was usually wider than the measured gap, mostly an edge of absorption, by 0.4 to 1.0 eV."}, "notes": ["The change that spin–orbit coupling makes to the gap is from HSE06 made self-consistent with it.", "Coordinates of k are in the reciprocal axes of the conventional cell.", "The remaining notes are on the crystal's structure and ground state.", "Rough estimates, from structures that learned potentials relaxed, put some other structures of this formula higher, and DFT didn't calculate them.", "Nearly all the compounds of Ra from which the hull is built are copies of like elements' compounds, so a missing competing phase is likelier than usual."], "structure": {"cell": {"a": 7.537, "c": 7.375}, "sites": [["Ra", "3a", 0, 0, 0], ["Ti", "3b", 0, 0, 0.5], ["F", "18h", 0.1146, 0.8854, 0.6526]], "relaxed_in": "r²SCAN", "starting_structure": "a guess, made by putting other elements into another crystal's structure, with its cell estimated from like compounds, by learned potentials and a fit to DFT's volumes"}, "values": {"band_gap_eV": 6.79, "gap_type": "indirect", "valence_top_at": "Γ", "conduction_bottom_at": "zone-boundary point k = (0.5, 0.5, 0)", "least_direct_gap_eV": 6.9, "least_direct_gap_at": "Γ", "band_gap_with_spin_orbit_eV": 6.79, "least_direct_gap_with_spin_orbit_eV": 6.9}, "ground_state": {"method": "r²SCAN", "program": "dft", "energy_above_hull_meV_per_atom": 0, "band_gap_eV": 5.13, "band_gap_with_spin_orbit_eV": 5.13, "magnetic_order": "none"}, "run_times": {"this_property": ["HSE06 single point with band energies, 2 runs (8 atoms, 54 k-points): 9 s (bands at 1 k-point) and 10 s (bands at 2 k-points) on 16 vCPUs (Intel Xeon).", "HSE06+SOC single point with band energies (8 atoms, 54 k-points, bands at 1 k-point): 1.7 min on 32 vCPUs (Intel Xeon).", "Together these used 60 vCPU-minutes."]}}